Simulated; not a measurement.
{"material": "amorphous Al₅₄Si₄₆ oxynitride with 36% N", "family": "silicate, aluminate and oxynitride glasses", "design": {"Al": 54, "Mg": 0, "Sr": 0, "La": 0, "Y": 0, "Sc": 0, "Ta": 0, "Ti": 0, "nitrogen": 36}, "nominal_atomic_percent": {"Al": 21.9, "Si": 18.65, "O": 38.05, "N": 21.4}, "method": "One small cell of this glass, which a learned potential quenched from the melt. r²SCAN in the DFT code relaxed the atoms without spin, in a cell whose volume the potential had set, and HSE06 was run on the result. A gap lies between a cell's highest filled and lowest empty levels at Γ, so tail and defect states count. The formation energy is from the elements' crystals and O₂ and N₂ molecules, with no correction. The quench is many orders of magnitude faster than any real melt's, and the glass has no hydrogen or pores, so a deposited film may be denser or lighter. This composition may crystallise, unmix or lose nitrogen when it is really melted.", "check_against_measurements": "None of these values has been checked against measurements.", "atoms_in_the_cell": {"Al": 17, "N": 17, "O": 30, "Si": 15}, "shows_crystalline_order": false, "formation_energy_ev_per_atom": -2.287, "r2scan_gap_ev": 3.714, "hse06_gap_ev": 4.652, "relaxation": {"converged": true, "steps": 5, "energy_change_ev": -0.093, "largest_force_left_ev_per_angstrom": 0.07}, "structure_from_the_learned_potential": {"cubic_cell_side_angstrom": 9.796, "positions_angstrom": {"Al": [[2.738, 3.45, 7.378], [7.447, 3.454, 6.371], [5.057, 5.401, 7.144], [2.422, 5.658, 5.255], [0.249, 7.745, 5.375], [6.214, 5.255, 0.344], [5.228, 1.106, 0.957], [1.533, 9.388, 7.701], [4.071, 6.95, 2.604], [5.089, 2.761, 5.404], [7.965, 4.986, 2.615], [7.095, 7.481, 2.487], [9.794, 5.315, 7.121], [7.348, 0.39, 5.777], [0.647, 5.414, 0.605], [9.146, 7.495, 9.313], [2.471, 0.715, 2.491]], "N": [[4.74, 5.333, 1.735], [8.3, 2.529, 7.654], [8.353, 8.783, 2.095], [6.648, 3.753, 2.848], [5.448, 8.115, 2.674], [1.832, 2.396, 1.817], [4.156, 3.211, 3.846], [2.357, 4.789, 0.44], [3.361, 7.396, 0.854], [6.265, 0.938, 2.582], [8.672, 1.884, 2.497], [6.879, 2.169, 5.079], [4.937, 5.681, 8.928], [7.225, 0.999, 0.154], [8.332, 4.994, 6.089], [1.065, 1.319, 7.191], [9.595, 2.546, 9.745]], "O": [[8.37, 7.698, 5.895], [9.558, 4.388, 1.887], [1.711, 4.132, 4.722], [3.401, 2.437, 6.045], [3.062, 2.635, 8.879], [7.423, 6.111, 1.331], [3.546, 0.366, 1.04], [4.466, 2.794, 1.217], [6.978, 3.725, 9.796], [5.712, 3.774, 6.72], [1.611, 1.539, 4.387], [3.355, 5.034, 6.696], [0.974, 3.846, 7.501], [6.837, 0.141, 7.404], [1.219, 9.388, 2.2], [0.26, 8.603, 8.455], [3.032, 9.007, 8.409], [1.368, 9.048, 5.868], [6.06, 9.405, 4.95], [1.06, 6.38, 6.174], [5.991, 6.414, 6.08], [7.567, 6.293, 3.814], [3.81, 0.357, 3.609], [9.55, 5.799, 8.841], [7.498, 8.022, 9.219], [5.289, 9.35, 9.56], [0.245, 7.092, 1.088], [0.32, 7.409, 3.69], [3.213, 6.531, 4.025], [9.022, 0.513, 5.21]], "Si": [[7.891, 2.513, 9.298], [3.73, 5.83, 0.315], [6.816, 9.416, 8.878], [0.15, 2.702, 1.63], [2.645, 2.854, 4.552], [0.17, 8.219, 2.334], [7.503, 6.363, 5.522], [0.749, 0.787, 5.602], [7.833, 0.538, 1.781], [0.166, 2.457, 8.03], [3.695, 8.821, 0.048], [5.3, 9.521, 3.561], [7.18, 2.262, 3.397], [4.973, 3.847, 2.517], [2.829, 3.126, 0.605]]}}, "structure_relaxed_by_dft": {"cubic_cell_side_angstrom": 9.796, "positions_angstrom": {"Al": [[2.743, 3.441, 7.387], [7.456, 3.458, 6.372], [5.052, 5.433, 7.135], [2.427, 5.644, 5.261], [0.259, 7.72, 5.367], [6.201, 5.249, 0.338], [5.228, 1.09, 0.96], [1.538, 9.383, 7.707], [4.066, 6.945, 2.621], [5.094, 2.791, 5.417], [7.962, 4.991, 2.59], [7.08, 7.475, 2.469], [9.796, 5.306, 7.126], [7.353, 0.385, 5.779], [0.658, 5.434, 0.602], [9.142, 7.52, 9.303], [2.464, 0.711, 2.514]], "N": [[4.754, 5.351, 1.732], [8.31, 2.531, 7.651], [8.343, 8.785, 2.118], [6.645, 3.756, 2.838], [5.44, 8.103, 2.669], [1.829, 2.392, 1.811], [4.16, 3.251, 3.87], [2.366, 4.789, 0.43], [3.337, 7.403, 0.874], [6.262, 0.926, 2.586], [8.658, 1.882, 2.485], [6.868, 2.165, 5.081], [4.943, 5.72, 8.919], [7.228, 0.993, 0.15], [8.336, 4.998, 6.088], [1.08, 1.322, 7.189], [9.596, 2.506, 9.746]], "O": [[8.383, 7.694, 5.879], [9.555, 4.378, 1.88], [1.702, 4.108, 4.757], [3.417, 2.431, 6.05], [3.061, 2.614, 8.889], [7.42, 6.106, 1.314], [3.543, 0.364, 1.048], [4.458, 2.8, 1.223], [6.988, 3.733, 9.77], [5.724, 3.794, 6.732], [1.632, 1.523, 4.386], [3.362, 5.019, 6.698], [0.977, 3.848, 7.536], [6.825, 0.151, 7.403], [1.195, 9.411, 2.187], [0.234, 8.662, 8.469], [3.037, 8.997, 8.411], [1.36, 9.04, 5.866], [6.098, 9.366, 4.933], [1.069, 6.372, 6.184], [5.985, 6.419, 6.042], [7.569, 6.285, 3.797], [3.81, 0.323, 3.621], [9.565, 5.822, 8.842], [7.484, 8.014, 9.199], [5.287, 9.363, 9.574], [0.258, 7.113, 1.081], [0.344, 7.403, 3.679], [3.203, 6.516, 4.034], [9.025, 0.539, 5.21]], "Si": [[7.892, 2.509, 9.291], [3.734, 5.848, 0.317], [6.8, 9.411, 8.869], [0.145, 2.692, 1.62], [2.651, 2.849, 4.573], [0.164, 8.227, 2.33], [7.505, 6.367, 5.516], [0.755, 0.776, 5.604], [7.818, 0.531, 1.781], [0.167, 2.452, 8.029], [3.682, 8.819, 0.054], [5.304, 9.495, 3.567], [7.161, 2.257, 3.396], [4.967, 3.869, 2.525], [2.826, 3.129, 0.608]]}}, "run_times": ["a learned potential's quench at 7 K/ps in LAMMPS, 4 melts to a run, 4 runs (402 atoms): 4,252 to 4,402 s each on 4 vCPUs (AMD EPYC).", "a learned potential's quench of 6 small cells in LAMMPS (79 atoms): 249 s on 4 vCPUs (AMD EPYC).", "r²SCAN relaxation, 6 runs (79 to 81 atoms): 17 to 72 s each on 16 vCPUs (AMD EPYC, Intel Xeon).", "r²SCAN single point, 6 runs (79 to 81 atoms): 5 to 10 s each on 16 vCPUs (AMD EPYC).", "HSE06 single point, 6 runs (79 to 81 atoms): 10 to 32 s each on 16 vCPUs (AMD EPYC, Intel Xeon)."]}